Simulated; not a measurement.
{"material": "I4/mcm Ta₅Si₃(110) on P4₁2₁2 TeO₂(110)", "family": "metals on semiconductors and insulators", "design": {"substrate": "TeO2", "film": "Ta5Si3", "fit": 1}, "method": "One abrupt interface between two stoichiometric slabs in vacuum, at 0 K, with the film strained to the substrate. Indices are on the axes of each space group's standard setting. Each crystal was relaxed beforehand in r²SCAN+rVV10 in VASP. The learned potential PET-MAD ranked its faces and endings, and with D3 chose the arrangement, and but for magnetic metals and some other magnets set the film's thinning and inner displacements and each slab's far face, which DFT holds as they are. r²SCAN+rVV10 in our DFT code (PAW, 480 eV, dipole correction) relaxed up to 6 Å on each side of the interface, and the same atoms of each slab alone, for up to three pairs of endings. The values are those of the pair with the highest work of separation less the cost of its two cuts, which is the potential's less what the bare slabs gain in DFT. Band edges are those of the unstrained bulk crystals in HSE06, plus any spin–orbit shift from r²SCAN in VASP, lined up by the atoms' potentials in each slab's middle, and followed to the interface along any field there.", "check_against_measurements": {"summary": "The barriers were compared with published measurements on 249 pairs, whatever face was measured and with a pair's two barriers related by its measured gap, and were 0.45 eV off for electrons and 0.53 for holes (root mean square), with the largest misses on wide gaps. Their differences between two substrates under one metal beat predicting none, though for electrons only narrowly without the gaps of over 5 eV, but those between two metals on one substrate didn't: they were 0.44 eV off against 0.38, though 70% of those measured at 0.2 eV or more had the right sign. The works were compared with those of 62 pairs, mostly from liquid drops on ceramics or glass and then raised by 28% (the median by which the solid metals' calculated surface energies exceed their liquids' measured surface tensions), and were 0.76 J/m² too high on average, most of all on nitrides, SiC and diamond, and their differences were worse than predicting none (1.04 against 0.54 J/m²). The dipole is unchecked. Where two metals' barriers were calculated to differ by 0.65 eV or more, the measured difference was typically a third of that, so a ranking of metals is the calculation's, and may not hold in real contacts. The 25 electron barriers that were calculated at 0.6 eV or less, with 1.5 eV or more for holes, were 0.5 eV too low on average. About a fifth of the library was added after this comparison: most of its magnets, ordered alloys and semimetals, every crystal of over 24 atoms, and those with Pr, Nd or a noble gas. Eleven electron barriers with those metals, seven of them Cr's, were then 0.77 eV off, or 0.43 without Cr on BN, which was 2.2 eV too low. Three more were stopped unfinished.", "properties": {"electron barrier": {"bar": "missed, with an error in a change of substrate of 0.63 eV, against a bar of 0.40 and 1.31 for predicting no change", "least_change_taken_as_resolved": "0.65 eV"}, "hole barrier": {"bar": "missed, with an error in a change of substrate of 0.80 eV, against a bar of 0.40 and 1.71 for predicting no change", "least_change_taken_as_resolved": "0.8 eV"}}, "failed": {"a barrier's change between two metals on one substrate": "an error of 0.44 eV, against a bar of 0.40 and 0.38 for predicting no change", "work of separation": "an error in a change of 1.04 J/m², against a bar of 0.45 and 0.54 for predicting no change"}}, "known_limit": "Against measurements of liquid metals on crystals with a gap, this method's works of separation did worse than predicting no change. They are those of ideal, clean faces, and can be many times the measured ones, above all on diamond, SiC and nitrides.", "warnings": ["Nothing tests how far the two crystals would react in time, or whether this interface could be grown. Other faces, endings or oxygen contents can give very different values."], "caution": "Some of these results are doubtful; see the notes after them.", "substrate": {"formula": "TeO2", "space_group": "P4_12_12", "lattice_lengths_A": [4.776, 4.776, 7.6], "face": "(110)", "cells_in_the_ending": 1, "outer_planes_before_relaxing": "O, Te₂ at 0.5 Å, O at 0.8 Å, O₂ at 1.7 Å (the cut goes through a plane of TeO₂, and leaves it partly filled, with O)", "on_the_relaxed_bare_face": "each element's outermost atom lies at a depth of 0.0 Å for O and 0.8 Å for Te", "hse06_gap_eV": 4.13, "r2scan_rvv10_gap_without_spin_orbit_coupling_eV": 3.46, "spin_orbit_coupling_included": true, "bare_ionisation_energy_eV": 6.52, "bare_electron_affinity_eV": 2.4}, "film": {"formula": "Ta5Si3", "space_group": "I4/mcm", "lattice_lengths_A": [9.935, 9.935, 5.081], "face": "(110)", "cells_in_the_ending": 1, "outer_planes_before_relaxing": "Ta₂, Ta₂Si at 1.0 Å, Si₂ at 2.1 Å", "on_the_relaxed_bare_face": "each element's outermost atom lies at a depth of 0.0 Å for Ta and 0.6 Å for Si", "note": "The lattice lengths are the unstrained crystal's, and the bare levels the strained film's.", "bare_work_function_eV": 4.29}, "fit": "3 cells of Ta₅Si₃(110) on 2 of TeO₂(110), with [1-1-3] along [1-1-1], in 102.7 Å² and 240 atoms; the film is strained by −0.3% and −3.9% in the plane and +1.4% along its normal", "values": {"electron_barrier_eV": 2.12, "hole_barrier_eV": 2.01, "work_of_separation_J_per_m2": 3.89, "shortest_distance_across_A": 1.76, "interface_dipole_eV": -0.23}, "standard_errors": {"work_of_separation_J_per_m2": 0.12, "electron_barrier_eV": 0.07, "hole_barrier_eV": 0.07, "interface_dipole_eV": 0.17, "shortest_distance_across_A": 0.07}, "definitions": {"electron_barrier_eV": "The substrate's conduction edge less the Fermi level.", "hole_barrier_eV": "The Fermi level less the substrate's valence edge.", "work_of_separation_J_per_m2": "The energy to part the interface into two relaxed slabs, with the film still strained.", "shortest_distance_across_A": "The shortest distance between an atom of the substrate and one of the film.", "interface_dipole_eV": "How far joining raises the film's levels against the substrate's, from where a common vacuum level puts them.", "standard_errors": "Rough allowances for tied endings, a field in a slab, charge in r²SCAN's bands or a semimetal's gap on the k-mesh. They aren't statistical, and leave out the method's own error."}, "search": ["the learned potential PET-MAD, with D3's dispersion, relaxed 64 placings of 6 pairs of endings, and has a work of separation of 4.08 J/m² for this one", "TeO₂ ends, before relaxing and in one cell of its face, in O, Te₂ at 0.5 Å, O at 0.8 Å, O₂ at 1.7 Å (the cut goes through a plane of TeO₂, and leaves it partly filled, with O)", "Ta₅Si₃ ends, before relaxing and in one cell of its face, in Ta₂, Ta₂Si at 1.0 Å, Si₂ at 2.1 Å"], "other_endings": ["in the same DFT with Ta₅Si₃ ending in Ta₂Si, Ta₂ at 1.1 Å, Ta₂Si₂ at 2.5 Å, which ranks 0.11 J/m² behind: electron barrier 2.26 eV, hole barrier 1.87 eV, dipole −0.57 eV and work of separation 3.66 J/m², with a bare work function of 4.08 eV for Ta₅Si₃ and Ta–O nearest across (its joined cell's furthest atom, of Te, moved 4.63 Å; less sure, for a rearranged joined cell and the start of a reaction or of mixing)", "in the same DFT with TeO₂ ending in Te₂, O₂ at 0.4 Å, O₂ at 1.3 Å, O₂ at 2.0 Å (the cut goes through a plane of Te₄, and leaves it partly filled, with Te₂), which ranks 0.37 J/m² behind: electron barrier 2.63 eV, hole barrier 1.49 eV, dipole −0.32 eV and work of separation 3.45 J/m², with a bare ionisation energy of 6.10 eV for TeO₂ and Ta–O nearest across (its joined cell's furthest atom, of O, moved 2.42 Å; less sure, for a rearranged joined cell and the start of a reaction or of mixing)", "another pair of endings ties with the first, in this ranking or in the potential's alone, so its values could have come first"], "bonding": "shortest distance across 1.76 Å (Ta–O, the film's atom first); contacts within 1.17 times their covalent radii and 0.7 Å of both atoms' shortest: Ta–O 11.7 per nm² at 1.76–2.10 Å, Ta–Te 3.9 per nm² at 2.71–2.91 Å", "structure": {"cell_A": [[6.754, 7.6, 0.0], [-6.754, 7.6, 0.0], [0.0, 0.0, 50.4]], "symbols": "O Te Te O O O O O O O Te Te Te Te O O O O O O O O Te Te Te Te O O O O O O O O Te Te Te Te O O O O O O O O Te Te Te Te O O O O O O O O Te Te Te Te O O O O O O O Te Te O O Te Te O O O O O O O Te Te Te Te O O O O O O O O Te Te Te Te O O O O O O O O Te Te Te Te O O O O O O O O Te Te Te Te O O O O O O O O Te Te Te Te O O O O O O O Te Te O Ta Ta Si Si Ta Ta Si Ta Ta Si Si Ta Ta Si Ta Ta Ta Ta Si Si Ta Ta Si Ta Ta Si Si Ta Ta Si Ta Ta Ta Ta Si Si Ta Ta Si Ta Ta Si Si Ta Ta Si Ta Ta Ta Ta Si Si Ta Ta Si Ta Ta Si Si Ta Ta Si Ta Ta Ta Ta Si Si Ta Ta Si Ta Ta Si Si Ta Ta Si Ta Ta Ta Ta Si Si Ta Ta Si Ta Ta Si Si Ta Ta Si Ta Ta", "substrate_atoms": 144, "positions_from_the_learned_potential_A": [[-1.62, 10.54, 7.5], [-3.12, 9.83, 8.19], [6.25, 7.58, 8.3], [-2.41, 8.0, 8.5], [0.32, 1.21, 9.42], [-0.55, 13.66, 9.37], [2.92, 5.31, 10.21], [-2.96, 10.08, 10.1], [1.27, 3.25, 10.97], [-1.4, 11.81, 11.23], [3.27, 3.94, 11.35], [0.09, 1.89, 11.49], [-0.21, 13.25, 11.45], [-3.45, 7.56, 11.62], [5.35, 7.08, 11.85], [-5.5, 8.04, 11.92], [-3.01, 8.96, 12.84], [2.92, 6.15, 12.84], [-0.38, 12.85, 13.55], [0.41, 2.4, 13.51], [-2.04, 10.91, 14.46], [2.04, 4.29, 14.46], [0.0, 3.8, 14.72], [-3.22, 9.5, 14.87], [3.22, 5.7, 14.87], [0.0, 0.0, 15.03], [2.04, 7.11, 15.28], [-2.04, 8.09, 15.28], [0.41, 1.41, 16.21], [-0.41, 13.79, 16.21], [2.97, 5.21, 16.91], [-2.97, 9.99, 16.91], [1.34, 3.31, 17.84], [-1.34, 11.89, 17.84], [3.38, 3.8, 18.09], [0.15, 1.9, 18.25], [-0.15, 13.3, 18.25], [-3.38, 7.6, 18.4], [5.42, 7.11, 18.66], [-5.42, 8.09, 18.66], [-2.97, 9.01, 19.58], [2.97, 6.19, 19.58], [-0.41, 12.81, 20.29], [0.41, 2.39, 20.29], [-2.04, 10.91, 21.22], [2.04, 4.29, 21.22], [0.0, 3.8, 21.47], [-3.22, 9.5, 21.63], [3.22, 5.7, 21.63], [0.0, 0.0, 21.78], [2.04, 7.11, 22.03], [-2.04, 8.09, 22.03], [0.38, 1.37, 23.13], [-0.34, 13.76, 22.93], [2.79, 5.14, 23.59], [-3.08, 9.96, 23.66], [1.32, 3.27, 24.89], [-1.39, 11.93, 24.25], [3.38, 3.83, 24.85], [0.2, 1.77, 25.08], [-0.24, 13.26, 24.98], [-3.18, 7.77, 26.02], [5.54, 7.23, 25.29], [-5.28, 8.13, 25.68], [-2.59, 9.46, 26.39], [3.01, 6.31, 26.28], [-1.09, 12.49, 26.78], [1.02, 2.18, 28.21], [-3.42, 11.33, 28.65], [1.15, 5.24, 28.41], [4.35, 7.45, 28.61], [1.72, 9.51, 29.46], [-1.62, 2.94, 7.5], [3.64, 9.83, 8.19], [-0.51, 7.58, 8.3], [4.35, 8.0, 8.5], [0.32, 8.81, 9.42], [-0.55, 6.06, 9.37], [-3.83, 5.31, 10.21], [3.8, 10.08, 10.1], [1.27, 10.85, 10.97], [-1.4, 4.21, 11.23], [-3.48, 3.94, 11.35], [0.09, 9.49, 11.49], [-0.21, 5.65, 11.45], [3.31, 7.56, 11.62], [-1.4, 7.08, 11.85], [1.26, 8.04, 11.92], [3.74, 8.96, 12.84], [-3.84, 6.15, 12.84], [-0.38, 5.25, 13.55], [0.41, 9.99, 13.51], [-2.04, 3.31, 14.46], [2.04, 11.89, 14.46], [0.0, 11.4, 14.72], [3.53, 9.5, 14.87], [-3.53, 5.7, 14.87], [0.0, 7.6, 15.03], [-4.71, 7.11, 15.28], [4.71, 8.09, 15.28], [0.41, 9.01, 16.21], [-0.41, 6.19, 16.21], [-3.78, 5.21, 16.91], [3.78, 9.99, 16.91], [1.34, 10.91, 17.84], [-1.34, 4.29, 17.84], [-3.38, 3.8, 18.09], [0.15, 9.5, 18.25], [-0.15, 5.7, 18.25], [3.38, 7.6, 18.4], [-1.34, 7.11, 18.66], [1.34, 8.09, 18.66], [3.78, 9.01, 19.58], [-3.78, 6.19, 19.58], [-0.41, 5.21, 20.29], [0.41, 9.99, 20.29], [-2.04, 3.31, 21.22], [2.04, 11.89, 21.22], [-0.0, 11.4, 21.47], [3.53, 9.5, 21.63], [-3.53, 5.7, 21.63], [0.0, 7.6, 21.78], [-4.71, 7.11, 22.03], [4.71, 8.09, 22.03], [0.42, 9.1, 22.8], [-0.44, 6.28, 23.16], [-3.68, 5.2, 23.66], [3.99, 10.07, 23.59], [1.39, 10.84, 24.34], [-1.3, 4.35, 24.98], [3.35, 11.32, 24.86], [0.14, 9.49, 24.86], [-0.08, 5.79, 25.05], [3.33, 7.68, 25.09], [-1.19, 7.06, 25.9], [1.23, 7.98, 25.11], [3.63, 9.21, 26.13], [-3.4, 7.3, 27.9], [0.79, 7.25, 28.34], [0.6, 10.11, 26.76], [1.01, 12.25, 28.4], [-0.5, 11.11, 27.91], [-2.42, 4.51, 28.56], [-2.66, 9.22, 29.56], [-0.49, 8.71, 42.72], [-0.49, 11.25, 42.73], [1.76, 9.98, 42.9], [-2.73, 9.98, 42.9], [1.92, 12.51, 41.48], [3.86, 4.91, 41.48], [-0.49, 12.51, 40.48], [-1.85, 9.97, 40.31], [0.88, 9.97, 40.32], [2.89, 3.64, 39.35], [2.89, 6.17, 39.34], [0.9, 12.5, 38.26], [-1.87, 12.51, 38.26], [-0.49, 9.97, 38.11], [-2.91, 9.98, 37.23], [1.94, 9.97, 37.23], [-0.48, 11.23, 35.76], [-0.49, 8.72, 35.76], [1.75, 12.52, 35.76], [4.04, 4.9, 35.76], [1.93, 9.98, 34.32], [-2.93, 9.99, 34.29], [-0.5, 9.97, 33.48], [-1.88, 12.52, 33.26], [0.88, 12.5, 33.23], [2.87, 6.22, 32.18], [2.91, 3.64, 32.13], [0.88, 9.97, 31.27], [-1.84, 9.94, 31.24], [-0.59, 12.56, 30.96], [3.65, 5.02, 30.01], [1.92, 12.46, 30.05], [-0.49, 3.64, 42.72], [-0.49, 6.18, 42.73], [1.76, 4.91, 42.9], [-2.73, 4.92, 42.9], [1.92, 7.44, 41.48], [-2.89, 7.44, 41.48], [-0.49, 7.44, 40.48], [-1.85, 4.91, 40.31], [0.88, 4.91, 40.32], [-3.86, 6.17, 39.35], [-3.86, 8.71, 39.34], [0.9, 7.44, 38.26], [-1.87, 7.44, 38.26], [-0.49, 4.91, 38.11], [-2.91, 4.91, 37.23], [1.94, 4.9, 37.23], [-0.48, 6.17, 35.76], [-0.49, 3.65, 35.76], [1.75, 7.45, 35.76], [-2.72, 7.43, 35.76], [1.96, 4.91, 34.28], [-2.9, 4.9, 34.3], [-0.47, 4.91, 33.45], [-1.87, 7.44, 33.28], [0.86, 7.45, 33.25], [-3.87, 8.68, 32.18], [-3.84, 6.14, 32.16], [0.88, 4.88, 31.17], [-1.83, 4.82, 31.26], [-0.59, 7.27, 31.0], [-3.09, 7.28, 29.81], [1.84, 7.51, 29.91], [-0.49, 13.78, 42.72], [-0.49, 1.12, 42.73], [-5.0, 7.45, 42.9], [4.03, 7.45, 42.9], [1.92, 2.37, 41.48], [3.86, 9.97, 41.48], [-0.49, 2.37, 40.48], [4.9, 7.44, 40.31], [-5.87, 7.44, 40.32], [2.89, 8.71, 39.35], [2.89, 11.24, 39.34], [0.9, 2.37, 38.26], [-1.87, 2.37, 38.26], [6.27, 7.44, 38.11], [3.85, 7.44, 37.23], [-4.82, 7.44, 37.23], [-0.48, 1.1, 35.76], [-0.49, 13.78, 35.76], [1.75, 2.38, 35.76], [4.04, 9.97, 35.76], [-4.79, 7.42, 34.29], [3.86, 7.44, 34.31], [6.3, 7.43, 33.46], [-1.85, 2.38, 33.24], [0.9, 2.37, 33.24], [2.88, 11.24, 32.22], [2.88, 8.69, 32.26], [-5.82, 7.42, 31.21], [4.93, 7.53, 31.32], [-0.46, 2.36, 30.92], [3.69, 9.91, 30.16], [2.07, 2.38, 29.61]], "relaxed_positions_A": [[-1.62, 10.54, 7.5], [-3.12, 9.83, 8.19], [6.25, 7.58, 8.3], [-2.41, 8.0, 8.5], [0.32, 1.21, 9.42], [-0.55, 13.66, 9.37], [2.92, 5.31, 10.21], [-2.96, 10.08, 10.1], [1.27, 3.25, 10.97], [-1.4, 11.81, 11.23], [3.27, 3.94, 11.35], [0.09, 1.89, 11.49], [-0.21, 13.25, 11.45], [-3.45, 7.56, 11.62], [5.35, 7.08, 11.85], [-5.5, 8.04, 11.92], [-3.01, 8.96, 12.84], [2.92, 6.15, 12.84], [-0.38, 12.85, 13.55], [0.41, 2.4, 13.51], [-2.04, 10.91, 14.46], [2.04, 4.29, 14.46], [0.0, 3.8, 14.72], [-3.22, 9.5, 14.87], [3.22, 5.7, 14.87], [0.0, 0.0, 15.03], [2.04, 7.11, 15.28], [-2.04, 8.09, 15.28], [0.41, 1.41, 16.21], [-0.41, 13.79, 16.21], [2.97, 5.21, 16.91], [-2.97, 9.99, 16.91], [1.34, 3.31, 17.84], [-1.34, 11.89, 17.84], [3.38, 3.8, 18.09], [0.15, 1.9, 18.25], [-0.15, 13.3, 18.25], [-3.38, 7.6, 18.4], [5.42, 7.11, 18.66], [-5.42, 8.09, 18.66], [-2.97, 9.01, 19.58], [2.97, 6.19, 19.58], [-0.41, 12.81, 20.29], [0.41, 2.39, 20.29], [-2.04, 10.91, 21.22], [2.04, 4.29, 21.22], [0.0, 3.8, 21.47], [-3.22, 9.5, 21.63], [3.22, 5.7, 21.63], [0.0, 0.0, 21.78], [2.04, 7.11, 22.03], [-2.04, 8.09, 22.03], [0.4, 1.36, 23.12], [-0.35, 13.76, 22.93], [2.82, 5.16, 23.59], [-3.08, 9.97, 23.66], [1.32, 3.31, 24.83], [-1.38, 11.93, 24.29], [3.39, 3.84, 24.83], [0.22, 1.8, 25.06], [-0.22, 13.28, 24.96], [-3.15, 7.77, 26.07], [5.56, 7.24, 25.3], [-5.24, 8.21, 25.7], [-2.54, 9.44, 26.41], [3.02, 6.29, 26.26], [-1.04, 12.49, 26.75], [0.99, 2.38, 28.19], [-3.53, 11.54, 28.73], [0.53, 5.25, 28.58], [4.27, 7.48, 28.61], [1.67, 9.55, 29.57], [-1.62, 2.94, 7.5], [3.64, 9.83, 8.19], [-0.51, 7.58, 8.3], [4.35, 8.0, 8.5], [0.32, 8.81, 9.42], [-0.55, 6.06, 9.37], [-3.83, 5.31, 10.21], [3.8, 10.08, 10.1], [1.27, 10.85, 10.97], [-1.4, 4.21, 11.23], [-3.48, 3.94, 11.35], [0.09, 9.49, 11.49], [-0.21, 5.65, 11.45], [3.31, 7.56, 11.62], [-1.4, 7.08, 11.85], [1.26, 8.04, 11.92], [3.74, 8.96, 12.84], [-3.84, 6.15, 12.84], [-0.38, 5.25, 13.55], [0.41, 9.99, 13.51], [-2.04, 3.31, 14.46], [2.04, 11.89, 14.46], [0.0, 11.4, 14.72], [3.53, 9.5, 14.87], [-3.53, 5.7, 14.87], [0.0, 7.6, 15.03], [-4.71, 7.11, 15.28], [4.71, 8.09, 15.28], [0.41, 9.01, 16.21], [-0.41, 6.19, 16.21], [-3.78, 5.21, 16.91], [3.78, 9.99, 16.91], [1.34, 10.91, 17.84], [-1.34, 4.29, 17.84], [-3.38, 3.8, 18.09], [0.15, 9.5, 18.25], [-0.15, 5.7, 18.25], [3.38, 7.6, 18.4], [-1.34, 7.11, 18.66], [1.34, 8.09, 18.66], [3.78, 9.01, 19.58], [-3.78, 6.19, 19.58], [-0.41, 5.21, 20.29], [0.41, 9.99, 20.29], [-2.04, 3.31, 21.22], [2.04, 11.89, 21.22], [0.0, 11.4, 21.47], [3.53, 9.5, 21.63], [-3.53, 5.7, 21.63], [0.0, 7.6, 21.78], [-4.71, 7.11, 22.03], [4.71, 8.09, 22.03], [0.41, 9.08, 22.81], [-0.44, 6.28, 23.15], [-3.69, 5.2, 23.65], [3.98, 10.08, 23.58], [1.4, 10.84, 24.34], [-1.29, 4.35, 24.95], [3.34, 11.32, 24.84], [0.16, 9.49, 24.86], [-0.07, 5.77, 25.02], [3.34, 7.66, 25.07], [-1.19, 7.03, 25.9], [1.24, 7.98, 25.11], [3.63, 9.2, 26.11], [-3.26, 7.3, 27.98], [0.71, 7.25, 28.52], [0.64, 10.11, 26.76], [1.06, 12.24, 28.4], [-0.43, 11.14, 27.89], [-2.55, 4.32, 28.44], [-2.81, 9.37, 29.61], [-0.52, 8.8, 42.81], [-0.52, 11.34, 42.82], [1.72, 10.07, 42.99], [-2.76, 10.07, 42.99], [1.88, 12.59, 41.57], [3.82, 5.0, 41.57], [-0.52, 12.59, 40.57], [-1.89, 10.06, 40.4], [0.85, 10.06, 40.4], [2.86, 3.73, 39.43], [2.86, 6.26, 39.43], [0.86, 12.59, 38.35], [-1.91, 12.6, 38.35], [-0.52, 10.06, 38.2], [-2.95, 10.07, 37.32], [1.9, 10.06, 37.32], [-0.52, 11.32, 35.85], [-0.52, 8.81, 35.85], [1.71, 12.61, 35.85], [4.0, 4.99, 35.85], [1.9, 10.08, 34.4], [-2.96, 10.08, 34.39], [-0.53, 10.07, 33.54], [-1.91, 12.61, 33.34], [0.85, 12.62, 33.31], [2.84, 6.29, 32.29], [2.86, 3.73, 32.22], [0.83, 10.08, 31.31], [-1.9, 10.02, 31.31], [-0.59, 12.61, 31.03], [3.67, 5.08, 30.12], [1.92, 12.56, 30.1], [-0.52, 3.73, 42.81], [-0.52, 6.27, 42.82], [1.72, 5.0, 42.99], [-2.76, 5.01, 42.99], [1.88, 7.53, 41.57], [-2.93, 7.53, 41.57], [-0.52, 7.53, 40.57], [-1.89, 5.0, 40.4], [0.85, 4.99, 40.4], [-3.9, 6.26, 39.43], [-3.9, 8.8, 39.43], [0.86, 7.53, 38.35], [-1.91, 7.53, 38.35], [-0.52, 5.0, 38.2], [-2.95, 5.0, 37.32], [1.9, 4.99, 37.32], [-0.52, 6.26, 35.85], [-0.52, 3.74, 35.85], [1.71, 7.54, 35.85], [-2.75, 7.52, 35.85], [1.91, 4.99, 34.38], [-2.95, 4.98, 34.38], [-0.53, 4.99, 33.51], [-1.94, 7.53, 33.35], [0.83, 7.53, 33.29], [-3.92, 8.77, 32.29], [-3.86, 6.22, 32.25], [0.83, 4.96, 31.26], [-1.88, 4.93, 31.21], [-0.66, 7.44, 31.08], [-3.13, 7.41, 29.87], [1.85, 7.52, 30.07], [-0.52, 13.86, 42.81], [-0.52, 1.21, 42.82], [-5.04, 7.54, 42.99], [3.99, 7.54, 42.99], [1.88, 2.46, 41.57], [3.82, 10.06, 41.57], [-0.52, 2.46, 40.57], [4.87, 7.53, 40.4], [-5.91, 7.53, 40.4], [2.86, 8.8, 39.43], [2.86, 11.33, 39.43], [0.86, 2.46, 38.35], [-1.91, 2.46, 38.35], [6.23, 7.53, 38.2], [3.81, 7.53, 37.32], [-4.85, 7.53, 37.32], [-0.52, 1.19, 35.85], [-0.52, 13.87, 35.85], [1.71, 2.47, 35.85], [4.0, 10.06, 35.85], [-4.83, 7.51, 34.39], [3.81, 7.53, 34.4], [6.25, 7.53, 33.53], [-1.9, 2.47, 33.31], [0.87, 2.45, 33.34], [2.86, 11.31, 32.27], [2.84, 8.79, 32.35], [-5.85, 7.5, 31.29], [4.89, 7.6, 31.37], [-0.47, 2.42, 30.99], [3.63, 9.94, 30.22], [2.02, 2.51, 29.62]], "largest_force_eV_per_A": 0.205}, "notes_on_the_results": {"warnings": ["TeO₂'s bare levels, and so the dipole, are those of its partly filled plane, and may be far from a real surface's. So may the line-up, where the crystals hardly bond.", "The joined cell has rearranged, moving an atom of O in TeO₂ by 3.1 Å, and another search could end elsewhere.", "The crystals have begun to react or mix, and the values include that. These atoms have lost at least half of their shortest bonds to their own crystal, and are bonded to the other: 7 O of TeO₂ (from Te to Ta) and 3 Te of TeO₂ (from O to Ta)."]}, "run_times": ["structure search with the learned potential PET-MAD and D3 (240 atoms): 1,001 s on 16 vCPUs (Intel Xeon).", "r²SCAN+rVV10 potentials and edges of a bulk crystal in our DFT code (12 atoms): 5 s on 16 vCPUs (AMD EPYC).", "HSE06 band edges of a bulk crystal in our DFT code (12 atoms): 10 s on 16 vCPUs (AMD EPYC).", "r²SCAN+rVV10 relaxation of a slab in our DFT code, 8 runs (96 to 240 atoms): 84 to 3,986 s each on 16 vCPUs (AMD EPYC, Intel Xeon).", "r²SCAN+rVV10 single point of a slab in our DFT code, 3 runs (240 atoms): 406 to 617 s each on 60 vCPUs (AMD EPYC, Intel Xeon).", "r²SCAN+rVV10 single point of a slab in our DFT code, 4 runs (96 to 144 atoms): 153 to 252 s each on 16 vCPUs (AMD EPYC, Intel Xeon)."]}